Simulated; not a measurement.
{"series": "Reactions with Br in the gas: abstraction, at a precursor's C–H", "what_changes": "the precursor, which may be a fragment of one or the product of its earlier exchanges, and may never have been made", "about": "These values are gathered from the members' own records, and the series may have further members that aren't given here. A pair of members is compared in the methods that have both. The methods disagree on it if two put it in opposite orders, each by more than any stated margin, and it's otherwise too close to tell if one is within that margin. Signs are counted likewise. A percentage is null where the mean size is within the margin. Agreement between methods doesn't show that they're right.", "quantities": [{"quantity": "the reaction's enthalpy at 298 K, in kJ/mol", "methods_and_checks": ["Single points in def2-TZVPD in PySCF, on ωB97X-D3(BJ) structures (or in a few cases ωB97X-V's) that the learned potential OrbMol-v2 proposed, with harmonic thermal terms. Each is one reaction of free molecules in the gas, which was listed by rule, and the pair may react faster in another way. Against measurements on small molecules, ωB97M-V missed three of our five marks. Its reaction enthalpies are off by 7 kJ/mol on average (8%) in 27 cases with no transition metal, which passed, and by 20 (24%) in 14 with one, which missed. Its 16 rates of abstraction are off threefold on average, which passed. Its 12 other rates are off twentyfold, and their changes between like cases by 106%, which missed. The worst are its only two of transition metals: Ti(NMe2)4 with NH3 is ten million times too slow, for no known reason, and Fe(CO)4 with H2, which changes spin, 20,000 times too fast. Its 20 activation energies are off by 7 kJ/mol (42%), which missed. In that order CCSD(T), which lacks that Ti case, is off by 6%, 16%, elevenfold, eightfold and 21%. Four more cases have no calculated rate. Nearly all the rates are of silanes and germanes, and none is of Mo, W, Ru, Rh or Ir, nor of an exchange between centres, a silylation, an addition to an oxo or a transfer of O."], "members": [{"member": "Al(C2H5)3 + Br → Al(C2H4)(C2H5)2 + HBr", "note": "Its own record has doubts.", "ωB97M-V": 1.5, "PW6B95-D3(BJ)": -13.5, "PBE0-D3(BJ)": -13.6, "r²SCAN-D4": -25.2}, {"member": "Al(C2H5)3 + Br → Al(CH3CH)(C2H5)2 + HBr", "note": "Its own record has doubts.", "ωB97M-V": 27.7, "PW6B95-D3(BJ)": 19.8, "PBE0-D3(BJ)": 15.1, "r²SCAN-D4": 1.6}, {"member": "Al(CH3)2Cl + Br → Al(CH2)(CH3)Cl + HBr", "note": "Its own record has doubts.", "ωB97M-V": 55.7, "PW6B95-D3(BJ)": 50.7, "PBE0-D3(BJ)": 44.8, "r²SCAN-D4": 31.9}, {"member": "Al(CH3)3 + Br → Al(CH2)(CH3)2 + HBr", "note": "Its own record has doubts.", "ωB97M-V": 52.4, "PW6B95-D3(BJ)": 47.4, "PBE0-D3(BJ)": 41.6, "r²SCAN-D4": 29.0}, {"member": "Al(CH3CH(CH3)O)(CH3)2 + Br → Al(CH3C(CH3)O)(CH3)2 + HBr", "note": "Its own record has doubts.", "ωB97M-V": 27.4, "PW6B95-D3(BJ)": 14.2, "PBE0-D3(BJ)": 9.3, "r²SCAN-D4": -2.1}, {"member": "Al(CH3CH(CH3)O)(CH3)2 + Br → Al(CH3CH(CH2)O)(CH3)2 + HBr", "note": "Its own record has doubts.", "ωB97M-V": 70.6, "PW6B95-D3(BJ)": 63.7, "PBE0-D3(BJ)": 56.7, "r²SCAN-D4": 43.5}, {"member": "Al(CH3CH(CH3)O)(CH3)2 + Br → Al(CH3CH(CH3)O)(CH2)(CH3) + HBr", "note": "Its own record has doubts.", "ωB97M-V": 56.3, "PW6B95-D3(BJ)": 51.0, "PBE0-D3(BJ)": 45.2, "r²SCAN-D4": 32.3}, {"member": "Al(N(CH3)2)3 + Br → Al(CH3NCH2)(N(CH3)2)2 + HBr", "note": "Its own record has doubts.", "ωB97M-V": 18.7, "PW6B95-D3(BJ)": 9.9, "PBE0-D3(BJ)": 6.7, "r²SCAN-D4": -4.4}, {"member": "AlH(CH3)2 + Br → AlH(CH2)(CH3) + HBr", "note": "Its own record has doubts.", "ωB97M-V": 52.3, "PW6B95-D3(BJ)": 47.2, "PBE0-D3(BJ)": 41.5, "r²SCAN-D4": 28.9}, {"member": "B(CH3)3 + Br → B(CH2)(CH3)2 + HBr", "ωB97M-V": 42.5, "PW6B95-D3(BJ)": 37.0, "PBE0-D3(BJ)": 32.0, "r²SCAN-D4": 21.1}, {"member": "Ga(C2H5)3 + Br → Ga(C2H4)(C2H5)2 + HBr", "note": "Its own record has doubts.", "ωB97M-V": 14.0, "PW6B95-D3(BJ)": 0.4, "PBE0-D3(BJ)": 1.7, "r²SCAN-D4": -11.0}, {"member": "Ga(C2H5)3 + Br → Ga(CH3CH)(C2H5)2 + HBr", "note": "Its own record has doubts.", "ωB97M-V": 32.9, "PW6B95-D3(BJ)": 25.2, "PBE0-D3(BJ)": 20.2, "r²SCAN-D4": 6.3}, {"member": "Ga(CH3)3 + Br → Ga(CH2)(CH3)2 + HBr", "note": "Its own record has doubts.", "ωB97M-V": 57.0, "PW6B95-D3(BJ)": 52.1, "PBE0-D3(BJ)": 45.8, "r²SCAN-D4": 32.7}, {"member": "Hf(CH3O)4 + Br → Hf(CH3O)3(HCHO) + HBr", "ωB97M-V": 34.0, "PW6B95-D3(BJ)": 25.9, "PBE0-D3(BJ)": 20.4, "r²SCAN-D4": 7.9}, {"member": "In(CH3)3 + Br → In(CH2)(CH3)2 + HBr", "note": "Its own record has doubts.", "ωB97M-V": 60.7, "PW6B95-D3(BJ)": 56.1, "PBE0-D3(BJ)": 49.6, "r²SCAN-D4": 36.5}, {"member": "Pt(CH3)2(cod) + Br → Pt(CH2)(CH3)(cod) + HBr (cod is 1,5-cyclooctadiene, C8H12)", "ωB97M-V": 46.7, "PW6B95-D3(BJ)": 39.1, "PBE0-D3(BJ)": 32.8, "r²SCAN-D4": 18.7}, {"member": "Pt(CH3)2(cod) + Br → Pt(cyclo[CH2CH2CHCHCH2CHCHCH])(CH3)2 + HBr (cod is 1,5-cyclooctadiene, C8H12)", "ωB97M-V": 15.6, "PW6B95-D3(BJ)": 1.7, "PBE0-D3(BJ)": 0.8, "r²SCAN-D4": -14.4}, {"member": "Pt(MeCp)(CH3)3 + Br → Pt(MeCp)(CH2)(CH3)2 + HBr (MeCp is methylcyclopentadienyl, C6H7)", "ωB97M-V": 59.2, "PW6B95-D3(BJ)": 51.7, "PBE0-D3(BJ)": 44.5, "r²SCAN-D4": 29.7}, {"member": "Pt(MeCp)(CH3)3 + Br → Pt(cyclo[C(CH2)CHCHCHCH])(CH3)3 + HBr (MeCp is methylcyclopentadienyl, C6H7)", "ωB97M-V": 28.8, "PW6B95-D3(BJ)": 15.5, "PBE0-D3(BJ)": 12.4, "r²SCAN-D4": -4.2}, {"member": "Rh(C2H4)2(acac) + Br → Rh(CH3C(O)CHC(CH2)O)(C2H4)2 + HBr (acac is acetylacetonate, C5H7O2)", "note": "Its own record has doubts.", "ωB97M-V": 37.6, "PW6B95-D3(BJ)": 26.0, "PBE0-D3(BJ)": 22.0, "r²SCAN-D4": 6.4}, {"member": "Rh(EtCp)(CO)2 + Br → Rh(cyclo[C(CH2CH2)CHCHCHCH])(CO)2 + HBr (EtCp is ethylcyclopentadienyl, C7H9)", "note": "Its own record has doubts.", "ωB97M-V": 65.0, "PW6B95-D3(BJ)": 59.1, "PBE0-D3(BJ)": 51.5, "r²SCAN-D4": 37.5}, {"member": "Rh(EtCp)(CO)2 + Br → Rh(cyclo[C(CHCH3)CHCHCHCH])(CO)2 + HBr (EtCp is ethylcyclopentadienyl, C7H9)", "note": "Its own record has doubts.", "ωB97M-V": 11.3, "PW6B95-D3(BJ)": -4.9, "PBE0-D3(BJ)": -7.4, "r²SCAN-D4": -23.3}, {"member": "Rh(EtCp)(chd) + Br → Rh(cyclo[C(CH2CH2)CHCHCHCH])(chd) + HBr (EtCp is ethylcyclopentadienyl, C7H9) (chd is 1,3-cyclohexadiene, C6H8)", "ωB97M-V": 63.6, "PW6B95-D3(BJ)": 57.3, "PBE0-D3(BJ)": 49.8, "r²SCAN-D4": 34.9}, {"member": "Rh(EtCp)(chd) + Br → Rh(cyclo[C(CHCH3)CHCHCHCH])(chd) + HBr (EtCp is ethylcyclopentadienyl, C7H9) (chd is 1,3-cyclohexadiene, C6H8)", "note": "Its own record has doubts.", "ωB97M-V": 15.5, "PW6B95-D3(BJ)": 0.3, "PBE0-D3(BJ)": -2.9, "r²SCAN-D4": -19.3}, {"member": "Rh(EtCp)(chd) + Br → Rh(cyclo[CH2CHCHCHCHCH])(EtCp) + HBr (EtCp is ethylcyclopentadienyl, C7H9) (chd is 1,3-cyclohexadiene, C6H8)", "note": "Its own record has doubts.", "ωB97M-V": -21.1, "PW6B95-D3(BJ)": -29.8, "PBE0-D3(BJ)": -23.4, "r²SCAN-D4": -32.9}, {"member": "Rh(Me-amd)(CO)2 + Br → Rh(CH3NC(CH2)NCH3)(CO)2 + HBr (Me-amd is N,N'-dimethylacetamidinate, C4H9N2)", "note": "Its own record has doubts.", "ωB97M-V": 46.3, "PW6B95-D3(BJ)": 34.8, "PBE0-D3(BJ)": 30.0, "r²SCAN-D4": 12.7}, {"member": "Rh(Me-amd)(CO)2 + Br → Rh(CH3NC(CH3)NCH2)(CO)2 + HBr (Me-amd is N,N'-dimethylacetamidinate, C4H9N2)", "note": "Its own record has doubts.", "ωB97M-V": -1.2, "PW6B95-D3(BJ)": -12.3, "PBE0-D3(BJ)": -14.0, "r²SCAN-D4": -26.0}, {"member": "Rh(MeCp)(chd) + Br → Rh(cyclo[C(CH2)CHCHCHCH])(chd) + HBr (MeCp is methylcyclopentadienyl, C6H7) (chd is 1,3-cyclohexadiene, C6H8)", "ωB97M-V": 25.8, "PW6B95-D3(BJ)": 11.5, "PBE0-D3(BJ)": 10.0, "r²SCAN-D4": -5.2}, {"member": "Rh(MeCp)(chd) + Br → Rh(cyclo[CH2CHCHCHCHCH])(MeCp) + HBr (MeCp is methylcyclopentadienyl, C6H7) (chd is 1,3-cyclohexadiene, C6H8)", "note": "Its own record has doubts.", "ωB97M-V": -19.9, "PW6B95-D3(BJ)": -28.2, "PBE0-D3(BJ)": -22.0, "r²SCAN-D4": -30.6}, {"member": "Rh(cod)Cp + Br → Rh(cyclo[CH2CH2CHCHCH2CHCHCH])Cp + HBr (cod is 1,5-cyclooctadiene, C8H12) (Cp is cyclopentadienyl, C5H5)", "ωB97M-V": 12.9, "PW6B95-D3(BJ)": -1.7, "PBE0-D3(BJ)": 0.1, "r²SCAN-D4": -13.1}, {"member": "Ru(C2H5)Cp(CO)2 + Br → Ru(C2H4)Cp(CO)2 + HBr (Cp is cyclopentadienyl, C5H5)", "ωB97M-V": 24.7, "PW6B95-D3(BJ)": 10.2, "PBE0-D3(BJ)": 10.0, "r²SCAN-D4": -5.6}, {"member": "Ru(C2H5)Cp(CO)2 + Br → Ru(CH3CH)Cp(CO)2 + HBr (Cp is cyclopentadienyl, C5H5)", "ωB97M-V": 45.8, "PW6B95-D3(BJ)": 37.7, "PBE0-D3(BJ)": 30.7, "r²SCAN-D4": 17.4}, {"member": "Ru(C6H6)(chd) + Br → Ru(cyclo[CH2CHCHCHCHCH])(C6H6) + HBr (chd is 1,3-cyclohexadiene, C6H8) (C6H6 is benzene, C6H6)", "note": "Its own record has doubts.", "ωB97M-V": -5.2, "PW6B95-D3(BJ)": -15.0, "PBE0-D3(BJ)": -10.0, "r²SCAN-D4": -21.1}, {"member": "Ru(CH2CHCHCH2)(PhEt) + Br → Ru(cyclo[C(CH2CH2)CHCHCHCHCH])(CH2CHCHCH2) + HBr (PhEt is ethylbenzene, C8H10)", "note": "Its own record has doubts.", "ωB97M-V": 63.9, "PW6B95-D3(BJ)": 56.8, "PBE0-D3(BJ)": 50.5, "r²SCAN-D4": 37.0}, {"member": "Ru(CH2CHCHCH2)(PhEt) + Br → Ru(cyclo[C(CHCH3)CHCHCHCHCH])(CH2CHCHCH2) + HBr (PhEt is ethylbenzene, C8H10)", "note": "Its own record has doubts.", "ωB97M-V": 19.3, "PW6B95-D3(BJ)": 2.2, "PBE0-D3(BJ)": 0.3, "r²SCAN-D4": -15.6}, {"member": "Ru(chd)(CO)3 + Br → Ru(cyclo[CH2CHCHCHCHCH])(CO)3 + HBr (chd is 1,3-cyclohexadiene, C6H8)", "note": "Its own record has doubts.", "ωB97M-V": 6.9, "PW6B95-D3(BJ)": -6.7, "PBE0-D3(BJ)": -4.8, "r²SCAN-D4": -19.9}, {"member": "Ru(dmbd)(CO)3 + Br → Ru(CH3C(CH2)C(CH2)CH2)(CO)3 + HBr (dmbd is 2,3-dimethylbutadiene, C6H10)", "ωB97M-V": 32.4, "PW6B95-D3(BJ)": 20.8, "PBE0-D3(BJ)": 18.1, "r²SCAN-D4": 2.5}, {"member": "Si(CH3)3(N(CH3)2) + Br → Si(CH2)(CH3)2(N(CH3)2) + HBr", "ωB97M-V": 65.5, "PW6B95-D3(BJ)": 58.4, "PBE0-D3(BJ)": 52.5, "r²SCAN-D4": 38.3}, {"member": "Si(CH3)3(N(CH3)2) + Br → Si(CH3)3(N(CH2)(CH3)) + HBr", "ωB97M-V": 19.0, "PW6B95-D3(BJ)": 10.0, "PBE0-D3(BJ)": 7.0, "r²SCAN-D4": -4.4}, {"member": "Si(CH3)4 + Br → Si(CH2)(CH3)3 + HBr", "ωB97M-V": 66.7, "PW6B95-D3(BJ)": 60.3, "PBE0-D3(BJ)": 54.1, "r²SCAN-D4": 40.7}, {"member": "Si(OCH3)4 + Br → Si(OCH2)(OCH3)3 + HBr", "ωB97M-V": 45.9, "PW6B95-D3(BJ)": 38.7, "PBE0-D3(BJ)": 32.8, "r²SCAN-D4": 20.7}, {"member": "SiCl(CH3)3 + Br → SiCl(CH2)(CH3)2 + HBr", "note": "Its own record has doubts.", "ωB97M-V": 68.1, "PW6B95-D3(BJ)": 62.0, "PBE0-D3(BJ)": 55.8, "r²SCAN-D4": 42.7}, {"member": "SiH(CH3)3 + Br → SiH(CH2)(CH3)2 + HBr", "note": "Its own record has doubts.", "ωB97M-V": 65.9, "PW6B95-D3(BJ)": 59.9, "PBE0-D3(BJ)": 53.5, "r²SCAN-D4": 40.0}, {"member": "SiH(N(CH3)2)3 + Br → SiH(N(CH2)(CH3))(N(CH3)2)2 + HBr", "ωB97M-V": 20.3, "PW6B95-D3(BJ)": 11.8, "PBE0-D3(BJ)": 8.5, "r²SCAN-D4": -3.1}, {"member": "SiH3N(CH3)2 + Br → SiH3N(CH2)(CH3) + HBr", "ωB97M-V": 23.1, "PW6B95-D3(BJ)": 14.8, "PBE0-D3(BJ)": 11.3, "r²SCAN-D4": -0.2}, {"member": "Sn(CH3)4 + Br → Sn(CH2)(CH3)3 + HBr", "ωB97M-V": 71.6, "PW6B95-D3(BJ)": 65.7, "PBE0-D3(BJ)": 58.8, "r²SCAN-D4": 45.0}, {"member": "Ta(CH3)3Cl2 + Br → Ta(CH2)(CH3)2Cl2 + HBr", "ωB97M-V": 48.7, "PW6B95-D3(BJ)": 39.7, "PBE0-D3(BJ)": 34.9, "r²SCAN-D4": 22.2}], "agreement": {"margin": 4.0, "all methods": {"on_each_member's_sign": {"agree": 28, "disagree": 12, "too_close_to_tell": 7}, "on_each_pair's_order": {"agree": 943, "disagree": 2, "too_close_to_tell": 136}}, "PW6B95-D3(BJ) against ωB97M-V": {"on_each_member's_sign": {"agree": 38, "disagree": 2, "too_close_to_tell": 7}, "on_each_pair's_order": {"agree": 965, "disagree": 0, "too_close_to_tell": 116}, "mean_difference": -9.32, "mean_absolute_difference_as_percent_of_the_mean_size": 24.8, "mean_absolute_difference_in_changes_between_members_as_percent_of_their_mean_size": 14.3}, "PBE0-D3(BJ) against ωB97M-V": {"on_each_member's_sign": {"agree": 38, "disagree": 2, "too_close_to_tell": 7}, "on_each_pair's_order": {"agree": 955, "disagree": 0, "too_close_to_tell": 126}, "mean_difference": -12.9, "mean_absolute_difference_as_percent_of_the_mean_size": 34.4, "mean_absolute_difference_in_changes_between_members_as_percent_of_their_mean_size": 12.1}, "r²SCAN-D4 against ωB97M-V": {"on_each_member's_sign": {"agree": 28, "disagree": 12, "too_close_to_tell": 7}, "on_each_pair's_order": {"agree": 943, "disagree": 2, "too_close_to_tell": 136}, "mean_difference": -26.3, "mean_absolute_difference_as_percent_of_the_mean_size": 69.9, "mean_absolute_difference_in_changes_between_members_as_percent_of_their_mean_size": 18.2}}}, {"quantity": "the enthalpy of the fastest path's highest saddle over the free reactants at 298 K, in kJ/mol", "methods_and_checks": ["Single points in def2-TZVPD in PySCF, on ωB97X-D3(BJ) structures (or in a few cases ωB97X-V's) that the learned potential OrbMol-v2 proposed, with harmonic thermal terms. Each is one reaction of free molecules in the gas, which was listed by rule, and the pair may react faster in another way. Against measurements on small molecules, ωB97M-V missed three of our five marks. Its reaction enthalpies are off by 7 kJ/mol on average (8%) in 27 cases with no transition metal, which passed, and by 20 (24%) in 14 with one, which missed. Its 16 rates of abstraction are off threefold on average, which passed. Its 12 other rates are off twentyfold, and their changes between like cases by 106%, which missed. The worst are its only two of transition metals: Ti(NMe2)4 with NH3 is ten million times too slow, for no known reason, and Fe(CO)4 with H2, which changes spin, 20,000 times too fast. Its 20 activation energies are off by 7 kJ/mol (42%), which missed. In that order CCSD(T), which lacks that Ti case, is off by 6%, 16%, elevenfold, eightfold and 21%. Four more cases have no calculated rate. Nearly all the rates are of silanes and germanes, and none is of Mo, W, Ru, Rh or Ir, nor of an exchange between centres, a silylation, an addition to an oxo or a transfer of O."], "members": [{"member": "Al(C2H5)3 + Br → Al(C2H4)(C2H5)2 + HBr", "note": "Its own record has doubts.", "ωB97M-V": -3.4, "PW6B95-D3(BJ)": -26.0, "PBE0-D3(BJ)": -31.4, "r²SCAN-D4": -45.7}, {"member": "Al(CH3)2Cl + Br → Al(CH2)(CH3)Cl + HBr", "note": "Its own record has doubts.", "ωB97M-V": 38.6, "PW6B95-D3(BJ)": 29.4, "PBE0-D3(BJ)": 19.1, "r²SCAN-D4": 5.9}, {"member": "Al(CH3CH(CH3)O)(CH3)2 + Br → Al(CH3CH(CH3)O)(CH2)(CH3) + HBr", "note": "Its own record has doubts.", "ωB97M-V": 38.0, "PW6B95-D3(BJ)": 30.6, "PBE0-D3(BJ)": 21.9, "r²SCAN-D4": 9.7}, {"member": "AlH(CH3)2 + Br → AlH(CH2)(CH3) + HBr", "note": "Its own record has doubts.", "ωB97M-V": 33.8, "PW6B95-D3(BJ)": 25.6, "PBE0-D3(BJ)": 16.6, "r²SCAN-D4": 4.0}, {"member": "B(CH3)3 + Br → B(CH2)(CH3)2 + HBr", "ωB97M-V": 35.7, "PW6B95-D3(BJ)": 24.8, "PBE0-D3(BJ)": 12.8, "r²SCAN-D4": 0.3}, {"member": "Ga(C2H5)3 + Br → Ga(C2H4)(C2H5)2 + HBr", "note": "Its own record has doubts.", "ωB97M-V": 8.0, "PW6B95-D3(BJ)": -8.5, "PBE0-D3(BJ)": -12.4, "r²SCAN-D4": -26.8}, {"member": "Ga(C2H5)3 + Br → Ga(CH3CH)(C2H5)2 + HBr", "note": "Its own record has doubts.", "ωB97M-V": 18.2, "PW6B95-D3(BJ)": 12.6, "PBE0-D3(BJ)": 5.4, "r²SCAN-D4": -8.2}, {"member": "Ga(CH3)3 + Br → Ga(CH2)(CH3)2 + HBr", "note": "Its own record has doubts.", "ωB97M-V": 41.0, "PW6B95-D3(BJ)": 36.9, "PBE0-D3(BJ)": 28.1, "r²SCAN-D4": 14.0}, {"member": "Pt(CH3)2(cod) + Br → Pt(CH2)(CH3)(cod) + HBr (cod is 1,5-cyclooctadiene, C8H12)", "ωB97M-V": 15.1, "PW6B95-D3(BJ)": 7.6, "PBE0-D3(BJ)": -4.1, "r²SCAN-D4": -17.2}, {"member": "Pt(CH3)2(cod) + Br → Pt(cyclo[CH2CH2CHCHCH2CHCHCH])(CH3)2 + HBr (cod is 1,5-cyclooctadiene, C8H12)", "ωB97M-V": 7.4, "PW6B95-D3(BJ)": -14.1, "PBE0-D3(BJ)": -25.1, "r²SCAN-D4": -42.8}, {"member": "Pt(MeCp)(CH3)3 + Br → Pt(cyclo[C(CH2)CHCHCHCH])(CH3)3 + HBr (MeCp is methylcyclopentadienyl, C6H7)", "ωB97M-V": 19.1, "PW6B95-D3(BJ)": -2.6, "PBE0-D3(BJ)": -14.8, "r²SCAN-D4": -33.1}, {"member": "Rh(C2H4)2(acac) + Br → Rh(CH3C(O)CHC(CH2)O)(C2H4)2 + HBr (acac is acetylacetonate, C5H7O2)", "note": "Its own record has doubts.", "ωB97M-V": 39.7, "PW6B95-D3(BJ)": 20.0, "PBE0-D3(BJ)": 7.8, "r²SCAN-D4": -9.2}, {"member": "Rh(EtCp)(CO)2 + Br → Rh(cyclo[C(CHCH3)CHCHCHCH])(CO)2 + HBr (EtCp is ethylcyclopentadienyl, C7H9)", "note": "Its own record has doubts.", "ωB97M-V": 1.0, "PW6B95-D3(BJ)": -22.2, "PBE0-D3(BJ)": -32.9, "r²SCAN-D4": -49.5}, {"member": "Rh(EtCp)(chd) + Br → Rh(cyclo[C(CHCH3)CHCHCHCH])(chd) + HBr (EtCp is ethylcyclopentadienyl, C7H9) (chd is 1,3-cyclohexadiene, C6H8)", "note": "Its own record has doubts.", "ωB97M-V": -7.7, "PW6B95-D3(BJ)": -32.3, "PBE0-D3(BJ)": -43.7, "r²SCAN-D4": -62.4}, {"member": "Rh(EtCp)(chd) + Br → Rh(cyclo[CH2CHCHCHCHCH])(EtCp) + HBr (EtCp is ethylcyclopentadienyl, C7H9) (chd is 1,3-cyclohexadiene, C6H8)", "note": "Its own record has doubts.", "ωB97M-V": -10.7, "PW6B95-D3(BJ)": -33.6, "PBE0-D3(BJ)": -43.8, "r²SCAN-D4": -61.3}, {"member": "Rh(Me-amd)(CO)2 + Br → Rh(CH3NC(CH2)NCH3)(CO)2 + HBr (Me-amd is N,N'-dimethylacetamidinate, C4H9N2)", "note": "Its own record has doubts.", "ωB97M-V": 46.0, "PW6B95-D3(BJ)": 27.7, "PBE0-D3(BJ)": 16.2, "r²SCAN-D4": -2.3}, {"member": "Rh(MeCp)(chd) + Br → Rh(cyclo[C(CH2)CHCHCHCH])(chd) + HBr (MeCp is methylcyclopentadienyl, C6H7) (chd is 1,3-cyclohexadiene, C6H8)", "ωB97M-V": 3.7, "PW6B95-D3(BJ)": -19.1, "PBE0-D3(BJ)": -27.9, "r²SCAN-D4": -43.4}, {"member": "Rh(MeCp)(chd) + Br → Rh(cyclo[CH2CHCHCHCHCH])(MeCp) + HBr (MeCp is methylcyclopentadienyl, C6H7) (chd is 1,3-cyclohexadiene, C6H8)", "note": "Its own record has doubts.", "ωB97M-V": -9.2, "PW6B95-D3(BJ)": -32.4, "PBE0-D3(BJ)": -41.9, "r²SCAN-D4": -58.5}, {"member": "Ru(C6H6)(chd) + Br → Ru(cyclo[CH2CHCHCHCHCH])(C6H6) + HBr (chd is 1,3-cyclohexadiene, C6H8) (C6H6 is benzene, C6H6)", "note": "Its own record has doubts.", "ωB97M-V": -21.5, "PW6B95-D3(BJ)": -40.1, "PBE0-D3(BJ)": -49.5, "r²SCAN-D4": -62.7}, {"member": "Ru(CH2CHCHCH2)(PhEt) + Br → Ru(cyclo[C(CHCH3)CHCHCHCHCH])(CH2CHCHCH2) + HBr (PhEt is ethylbenzene, C8H10)", "note": "Its own record has doubts.", "ωB97M-V": -3.5, "PW6B95-D3(BJ)": -29.1, "PBE0-D3(BJ)": -40.0, "r²SCAN-D4": -58.0}, {"member": "Ru(chd)(CO)3 + Br → Ru(cyclo[CH2CHCHCHCHCH])(CO)3 + HBr (chd is 1,3-cyclohexadiene, C6H8)", "note": "Its own record has doubts.", "ωB97M-V": -5.4, "PW6B95-D3(BJ)": -23.4, "PBE0-D3(BJ)": -34.8, "r²SCAN-D4": -50.1}, {"member": "Ru(dmbd)(CO)3 + Br → Ru(CH3C(CH2)C(CH2)CH2)(CO)3 + HBr (dmbd is 2,3-dimethylbutadiene, C6H10)", "ωB97M-V": 26.8, "PW6B95-D3(BJ)": 7.8, "PBE0-D3(BJ)": -1.2, "r²SCAN-D4": -16.6}, {"member": "SiCl(CH3)3 + Br → SiCl(CH2)(CH3)2 + HBr", "note": "Its own record has doubts.", "ωB97M-V": 59.1, "PW6B95-D3(BJ)": 48.9, "PBE0-D3(BJ)": 38.1, "r²SCAN-D4": 25.3}, {"member": "Ta(CH3)3Cl2 + Br → Ta(CH2)(CH3)2Cl2 + HBr", "ωB97M-V": 41.9, "PW6B95-D3(BJ)": 31.0, "PBE0-D3(BJ)": 22.6, "r²SCAN-D4": 10.1}], "agreement": {"margin": 4.0, "all methods": {"on_each_member's_sign": {"agree": 10, "disagree": 7, "too_close_to_tell": 7}, "on_each_pair's_order": {"agree": 227, "disagree": 8, "too_close_to_tell": 41}}, "PW6B95-D3(BJ) against ωB97M-V": {"on_each_member's_sign": {"agree": 17, "disagree": 2, "too_close_to_tell": 5}, "on_each_pair's_order": {"agree": 234, "disagree": 3, "too_close_to_tell": 39}, "mean_difference": -16.3, "mean_absolute_difference_as_percent_of_the_mean_size": 73.4, "mean_absolute_difference_in_changes_between_members_as_percent_of_their_mean_size": 30.4}, "PBE0-D3(BJ) against ωB97M-V": {"on_each_member's_sign": {"agree": 15, "disagree": 4, "too_close_to_tell": 5}, "on_each_pair's_order": {"agree": 230, "disagree": 5, "too_close_to_tell": 41}, "mean_difference": -26.1, "mean_absolute_difference_as_percent_of_the_mean_size": 117.2, "mean_absolute_difference_in_changes_between_members_as_percent_of_their_mean_size": 33.4}, "r²SCAN-D4 against ωB97M-V": {"on_each_member's_sign": {"agree": 10, "disagree": 7, "too_close_to_tell": 7}, "on_each_pair's_order": {"agree": 228, "disagree": 8, "too_close_to_tell": 40}, "mean_difference": -41.3, "mean_absolute_difference_as_percent_of_the_mean_size": 185.3, "mean_absolute_difference_in_changes_between_members_as_percent_of_their_mean_size": 42.2}}}]}